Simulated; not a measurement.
{"formula": "LiPd3Ga", "space_group": "Cmcm", "property": "orbital make-up of the electronic states", "method": {"name": "r²SCAN, with Löwdin's projections of the states", "program": "our DFT code", "known_error": "In our tests on 61 crystals, our DFT code and VASP agreed within 0.05 eV on a centre and 1 point on a share nine times in ten, but another choice of orbitals often changes a share by 10 to 60% of itself, and typically moves a centre by 0.1 eV, or by 0.3 for an early metal's d and 0.7 for a metal's p."}, "notes": ["Our DFT code projects the states on free atoms' orbitals, made orthogonal by Löwdin's method, and our own script averages over energy, so counts and shares are approximate.", "A shell's centre is the mean energy of the middle 80% of its filled states, over all its element's atoms, and its marks are the means around their 10% and 90% points. Its count includes its share of the bonds, so a formally empty shell has one too.", "Energies are from the Fermi level, and states are counted down to −12 eV, or −17 for Ga 4s and Ga 4p. A shell may have gaps between its marks, so its centre is a mean and needn't be a level. Weight in a distant band can pull a mark far out, and the centre too.", "Densities of states are of both spins, and are converged to about 5%, except beside narrow peaks and in dips. Those at the Fermi level are averaged over about 0.1 eV, so beside a steep edge they take in its tail.", "The rest of the states lies in shells that aren't named, such as most elements' outer s, or in no orbital, as between the atoms. Most metals' empty p shells aren't projected on, so their neighbours' counts and shares take in part of that weight."], "structure": {"cell": {"a": 4.112, "b": 16.259, "c": 4.116}, "sites": [["Li", "4c", 0, 0.1511, 0.25], ["Pd", "4c", 0, 0.5598, 0.25], ["Pd", "4c", 0, 0.7499, 0.25], ["Pd", "4c", 0, 0.9399, 0.25], ["Ga", "4c", 0, 0.3481, 0.25]], "relaxed_in": "r²SCAN", "starting_structure": "a guess, made by putting other elements into another crystal's structure, and relaxing or resizing it with learned potentials"}, "values": {"filled_shells": {"Pd 4d": {"electrons_per_atom": 9.4, "centre_eV": -2.99, "lower_mark_eV": -4.7, "upper_mark_eV": -1.3}, "Ga 4s": {"electrons_per_atom": 1.2, "centre_eV": -7.16, "lower_mark_eV": -8.6, "upper_mark_eV": -1.8}, "Ga 4p": {"electrons_per_atom": 2.2, "centre_eV": -3.71, "lower_mark_eV": -5.4, "upper_mark_eV": -0.8}}, "states_at_the_fermi_level_per_eV_per_atom": 0.25, "mean_states_per_eV_per_atom_in_ranges_from_the_fermi_level": {"−1.5 to 0 eV": 0.65, "−0.3 to 0 eV": 0.24, "0 to 0.3 eV": 0.28, "0 to 1.5 eV": 0.3}, "shares_at_the_fermi_level_percent": {"Pd 4d": 45, "Ga 4p": 28, "Ga 4s": 4, "the rest": 22}, "states_at_the_fermi_level_per_eV_per_atom_of_its_element": {"Pd 4d": 0.19, "Ga 4s": 0.054, "Ga 4p": 0.35}}, "ground_state": {"method": "r²SCAN", "program": "our DFT code", "energy_above_hull_meV_per_atom": 0, "magnetic_order": "none"}, "notes_on_the_results": {"notes": ["Within 1.5 eV of the Fermi level the density of states, per eV and atom and averaged over about 0.1 eV, is highest (1.34) at −1.25 eV. Within 1.5 eV of the Fermi level it is lowest (0.24) at −0.15 eV."]}, "run_times": {"this_property": ["Our DFT code, r²SCAN single point with density of states (10 atoms, 9×9×9 k-mesh, 4,624-point k-mesh for the density of states): 56 s on 16 vCPUs (Intel Xeon)."]}}